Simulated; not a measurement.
{"property": "how strain changes a point defect's energies", "host": "polar Hf0.5Zr0.5O2 with its cations ordered", "formula": "HfZrO4", "defect": "Al on a site of Hf", "symbol": "Al_Hf", "method": "Plane-wave PAW DFT, in a supercell of 144 sites with one k-point away from Γ, Gaussian smearing of 0.01 eV and no symmetry, at 0 K and without vibrations, dispersion or spin–orbit coupling. Each charge starts from its own lowest site, structure and spin, which a search of many sites, rebonded shapes and random moves had found in r²SCAN and HSE06, without strain and with an older build. HSE06 relaxed the atoms to 0.005 eV/Å without strain, and to 0.01 at each strain of the series. DD-r²SCAN and r²SCAN each moved the atoms again, without strain. Each method has its own lattice and elastic constants, and its cutoff's middle is 510 eV in HSE06, 570 eV in DD-r²SCAN and 570 eV in r²SCAN. DD-r²SCAN is a dielectric-dependent global hybrid on r²SCAN, whose 20.5% of exact exchange is the inverse of r²SCAN's optical permittivity. Each relaxed cell was searched for lower electronic states. A strained one starts from the unstrained structure and magnetic order, so another form may come lower under strain. Dipoles come from the stress less the perfect supercell's, averaged over the defect's own symmetry. Charged formation energies have Kumagai and Oba's correction, with r²SCAN's static permittivity and its slope in the strain. Their dipoles take the band edge's own slope, in place of the program's estimated offset.", "known_error": "Against measurements, and as a share of their mean size, HSE06 missed the volumes of 12 dopants in Si, Ge, GaAs and diamond by 20% on average, the pressure shifts of 16 levels in Si, Ge, GaAs and InP by 19%, and the traceless dipoles of 6 defects in Si and diamond by 26%, with every clear sign right. Most of those levels' shifts are largely the band's own. No other host was checked, and so no oxide or nitride.", "definitions": "Strain and stress are positive in tension. The conventional cell's a lies along x and its b in the plane of x and y, and tensors are listed as xx, yy, zz, yz, xz and xy. The elastic dipole is minus the formation energy's slope in the strain, with the atoms' chemical potentials fixed. The relaxation volume is that energy's slope in the pressure, where 1 Å³ is 6.24 meV/GPa. It's the crystal's change of volume at a fixed number of sites. An atom's listed neighbours are only its nearest, and may leave out bonds that are over about a tenth longer. A charged defect's values depend on where its electrons go, and have the Fermi level tied to the valence band's top unless they name the conduction band. Where a strain splits either edge, dipoles and slopes take its mean, while the series takes the highest valence state and the lowest conduction one. Under biaxial strain the crystal is a film on the named plane with a free face, and under uniaxial stress a bar along the named direction with free sides, both by linear elasticity. The values hold only for the printed form and its copies under the host's symmetry. Any form on an unlike site or along an unlike bond wasn't strained, though it can lie close in energy and have slopes of the other sign.", "notes": ["By the search it can also take the charge 0 and +1, at which it wasn't strained.", "At a biaxial strain of -2% in HSE06, the charge -1 may have changed its form, as an atom moved 0.31 Å."], "host_crystal": {"space_group": "Pc", "a_b_c_Å": {"HSE06": [5.256, 5.046, 5.072], "DD-r²SCAN": [5.242, 5.034, 5.059], "r²SCAN": [5.265, 5.051, 5.078]}, "β_in_HSE06_degrees": 90.2, "volume_per_atom_Å3": {"HSE06": 11.21, "DD-r²SCAN": 11.13, "r²SCAN": 11.25}, "bulk_modulus_GPa": {"HSE06": 215, "DD-r²SCAN": 227, "r²SCAN": 214}, "elastic_constants_in_HSE06_GPa": {"C11": 370, "C12": 141, "C13": 105, "C22": 415, "C23": 132, "C25": 3, "C33": 406, "C35": 3, "C44": 95, "C46": -2, "C55": 88, "C66": 130}, "band_gap_eV": {"HSE06": 5.63, "DD-r²SCAN": 6.36, "r²SCAN": 4.47}, "gap_under_pressure_meV_per_GPa": {"HSE06": 10.9, "DD-r²SCAN": 13.5, "r²SCAN": 13.0}, "dipole_to_add_per_unit_charge_for_the_conduction_band_in_HSE06_eV": [-0.3, 3.6, 4.3, 0.0, 0.6, 0.0]}, "states": [{"charge": -1, "net_spin_μB": 0, "structure_in_HSE06": {"point_group_within_0.1_Å": "1", "in_words": "One Al has 6 O at 1.89 to 2.11 Å, and lies 0.26 Å from a site of Hf, which in the perfect crystal has 7 neighbours at a mean 2.15 Å. The host's other largest moves are O by 0.31 Å.", "nearest_atoms_Å": ["Al 0.00 0.00 0.00", "O 0.37 -0.90 1.63", "O -1.02 -1.39 -0.83", "O 1.54 -0.89 -0.83", "O -1.45 1.05 0.95", "O 0.75 1.37 -1.35", "O 1.11 1.42 1.11", "O -1.93 1.31 -1.58"]}, "Bader_charges_and_volumes_in_HSE06": "Al +2.59 e and 3.6 Å³; the perfect host's Hf +2.78 e and 9.7 Å³; the perfect host's O -1.38 e and 11.9 Å³; the perfect host's Zr +2.74 e and 9.8 Å³", "elastic_dipole_eV": {"HSE06": [-1.7, -4.4, -3.1, -3.2, 3.4, -2.6], "DD-r²SCAN": [-2.4, -4.6, -3.1, -3.4, 3.5, -2.7], "r²SCAN": [-1.9, -4.1, -2.8, -3.1, 3.4, -2.7]}, "relaxation_volume_Å3": {"HSE06": -2.2, "DD-r²SCAN": -2.4, "r²SCAN": -2.1}, "relaxation_volume_with_the_Fermi_level_at_the_conduction_band_Å3": {"HSE06": -4.0, "DD-r²SCAN": -4.5, "r²SCAN": -4.2}, "slopes_of_the_formation_energy": {"meV_per_%_of_biaxial_strain": {"(0 0 1)": {"HSE06": 44, "DD-r²SCAN": 52, "r²SCAN": 43}}, "meV_per_%_of_strain_under_uniaxial_stress": {"[1 0 0]": {"HSE06": -1, "DD-r²SCAN": 4, "r²SCAN": 1}}}}], "agreement_of_the_methods": "Each of the defect's volumes and slopes has 3 methods. Of the 3 that aren't close to zero, they agree on every sign, and their range is a median 12% of the largest size.", "series_in_HSE06": {"hydrostatic_pressure": {"volume_change_%": [-1.5, 0.0, 1.5], "pressure_GPa": [3.38, 0.0, -3.06], "band_gap_eV": [5.668, 5.627, 5.598], "charge_-1": {"change_in_formation_energy_meV": [-53, 0, 38], "mean_distance_from_Al_to_its_6_nearest_O_Å": [1.99, 1.996, 2.002]}}, "biaxial_strain_on_(0 0 1)": {"strain_%": [-2.0, -1.0, 0.0, 1.0, 2.0], "stress_GPa": [-10.21, -4.89, 0.0, 4.36, 8.01], "volume_change_per_unit_strain": 1.42, "band_gap_eV": [5.648, 5.638, 5.627, 5.625, 5.643], "rise_of_the_valence_top_beyond_its_mean_slope_meV": [0, -1, 0, -4, -19], "charge_-1": {"change_in_formation_energy_meV": [-181, -64, 0, 24, 2], "mean_distance_from_Al_to_its_6_nearest_O_Å": [2.022, 1.994, 1.996, 2.0, 2.005]}}, "uniaxial_stress_along_[1 0 0]": {"strain_%": [-1.0, 0.0, 1.0], "stress_GPa": [-3.24, 0.0, 2.98], "volume_change_per_unit_strain": 0.55, "band_gap_eV": [5.607, 5.627, 5.648], "charge_-1": {"change_in_formation_energy_meV": [-8, 0, -10], "mean_distance_from_Al_to_its_6_nearest_O_Å": [1.998, 1.996, 1.994]}}}, "run_times": ["HSE06 relaxation and search for lower states of the perfect supercell, in the DFT code (144 atoms): 38 s on one H100.", "HSE06 relaxation and search for lower states, in the DFT code (144 atoms): 41 s on one H200.", "HSE06 relaxations and searches for lower states under strain of the perfect supercell, in the DFT code, 2 runs (144 atoms): 71 to 140 s each on one H200.", "HSE06 relaxations and searches for lower states under strain of the perfect supercell, in the DFT code (144 atoms): 72 s on one H100.", "HSE06 relaxations and searches for lower states under strain, in the DFT code (144 atoms): 273 s on one H200.", "DD-r²SCAN relaxation and search for lower states of the perfect supercell, in the DFT code (144 atoms): 51 s on one H100.", "DD-r²SCAN relaxation and search for lower states, in the DFT code (144 atoms): 52 s on one H100.", "r²SCAN relaxation and search for lower states of the perfect supercell, in the DFT code (144 atoms): 185 s on 8 vCPUs (AMD EPYC).", "r²SCAN relaxation and search for lower states, in the DFT code (144 atoms): 343 s on 8 vCPUs (AMD EPYC)."]}